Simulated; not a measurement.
{"formula": "TlSeO4", "space_group": "R-3", "property": "orbital make-up of the electronic states", "method": {"name": "r²SCAN, with Löwdin's projections of the states", "program": "our DFT code", "known_error": "In our tests on 61 crystals, our DFT code and VASP agreed within 0.05 eV on a centre and 1 point on a share nine times in ten, but another choice of orbitals often changes a share by 10 to 60% of itself, and typically moves a centre by 0.1 eV, or by 0.3 for an early metal's d and 0.7 for a metal's p."}, "notes": ["Our DFT code projects the states on free atoms' orbitals, made orthogonal by Löwdin's method, and our own script averages over energy, so counts and shares are approximate.", "A shell's centre is the mean energy of the middle 80% of its filled states, over all its element's atoms, and its marks are the means around their 10% and 90% points. Its count includes its share of the bonds, so a formally empty shell has one too.", "What a shell has below the lowest energy that is counted, as in the 2s bands of N, O and F, is left out, so its count can be short.", "Energies are from the valence-band top, and states are counted down to −12 eV, or −17 for Tl 6s. A shell may have gaps between its marks, so its centre is a mean and needn't be a level. Weight in a distant band can pull a mark far out, and the centre too.", "The shares of the highest filled and the lowest empty state are means over any states that are degenerate with them. Those within 0.3 eV can differ, since a flatter band nearby can outweigh that state.", "The rest of the states lies in shells that aren't named, such as most elements' outer s, or in no orbital, as between the atoms.", "These states are calculated without spin–orbit coupling, which would split Se 4p and Tl 6p.", "The remaining notes are on the crystal's structure and ground state.", "The gap in r²SCAN is typically 20 to 30% too narrow, by our tests."], "structure": {"cell": {"a": 5.137, "c": 25.231}, "sites": [["Tl", "3a", 0, 0, 0], ["Tl", "3b", 0, 0, 0.5], ["Se", "6c", 0, 0, 0.2421], ["O", "6c", 0, 0, 0.3063], ["O", "18f", 0.0028, 0.3065, 0.7798]], "relaxed_in": "r²SCAN", "starting_structure": "a guess, made by putting other elements into another crystal's structure, and relaxing or resizing it with learned potentials"}, "values": {"filled_shells": {"Tl 6s": {"electrons_per_atom": 1.3, "centre_eV": -2.74, "lower_mark_eV": -7.2, "upper_mark_eV": -0.1}, "Tl 6p": {"electrons_per_atom": 0.6, "centre_eV": -3.6, "lower_mark_eV": -7.9, "upper_mark_eV": -1.4}, "Se 4p": {"electrons_per_atom": 1.4, "centre_eV": -5.38, "lower_mark_eV": -7.0, "upper_mark_eV": -3.6}, "O 2p": {"electrons_per_atom": 4.8, "centre_eV": -2.39, "lower_mark_eV": -6.4, "upper_mark_eV": -0.6}}, "shares_within_0.3_eV_of_the_valence_band_top_percent": {"O 2p": 63, "Tl 6s": 34, "Se 4p": 1, "Tl 6p": 1, "the rest": 2}, "shares_within_0.3_eV_of_the_conduction_band_bottom_percent": {"Tl 6s": 37, "O 2p": 36, "Tl 6p": 7, "Se 4p": 1, "the rest": 19}, "shares_of_the_highest_filled_state_percent": {"O 2p": 61, "Tl 6s": 37, "Se 4p": 1, "the rest": 2}, "shares_of_the_lowest_empty_state_percent": {"Tl 6s": 34, "O 2p": 34, "Tl 6p": 11, "the rest": 20}}, "ground_state": {"method": "r²SCAN", "program": "our DFT code", "energy_above_hull_meV_per_atom": 0, "magnetic_order": "none"}, "run_times": {"this_property": ["Our DFT code, r²SCAN single point with density of states (12 atoms, 6×6×6 k-mesh, 13×13×13 k-mesh for the density of states): 42 s on 16 vCPUs (Intel Xeon)."]}}